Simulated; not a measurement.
{"series": "On β-ZrF₄(100) with one added ZrF₄ unit, one Zr atom takes one PEt₃ after another", "what_changes": "their number", "about": "These values are gathered from the members' own records, and the series may have further members that aren't given here. A pair of members is compared in the methods that have both. The methods disagree on it if two put it in opposite orders, each by more than any stated margin, and it's otherwise too close to tell if one is within that margin. Signs are counted likewise. A percentage is null where the mean size is within the margin. Agreement between methods doesn't show that they're right.", "quantities": [{"quantity": "the energy to take up the last ligand, in eV", "methods_and_checks": ["A model of a step in thermal atomic layer etching. Materials and reagents are varied systematically, so this pair needn't be a known or workable etch. Each value is the energy of its equation's right side less the left, so a large positive one is a very unfavourable step. What isn't in square brackets is a gas. Each gas is the one written molecule, though some would condense or form dimers, as those of Al and Ga do strongly. Plane-wave PAW DFT, with no zero-point terms. Learned potentials proposed the structures, r²SCAN+rVV10 converged them, and any other method is a single point on those. RPBE has no dispersion term, so can put a state that dispersion binds, as it does a large adsorbed molecule, far too high. This sort of step hasn't been checked against measurements on surfaces. With two or more ligands on the atom, one search alone can miss a far lower form. "], "members": [{"member": "1", "note": "[surface] + PEt₃ → [Zr with 1 PEt₃]. It starts from a rebuilt surface, 0.06 eV below the prepared one in r²SCAN+rVV10, in which the Zr atom has 6 F as neighbours. HSE06-D3(BJ), rev-vdW-DF2 and above all RPBE put the prepared surface below the rebuilt one, which shifts their values wherever only one side is rebuilt. With 1 PEt₃, 1 of the surface's own F has gone to a new site, and that state's energy includes this, on which the methods can differ much. PEt₃ is triethylphosphine. By a learned potential, the surface with 1 PEt₃ on its Zr atom is metastable by about 0.7 eV.", "r²SCAN+rVV10": -1.58, "HSE06-D3(BJ)": -1.77, "rev-vdW-DF2": -1.43, "RPBE": -0.8, "ωB97M-V": -1.47}, {"member": "2", "note": "[Zr with 1 PEt₃] + PEt₃ → [Zr with 2 PEt₃]. It starts from a rebuilt surface, 0.06 eV below the prepared one in r²SCAN+rVV10, in which the Zr atom has 6 F as neighbours. HSE06-D3(BJ), rev-vdW-DF2 and above all RPBE put the prepared surface below the rebuilt one, which shifts their values wherever only one side is rebuilt. With 1 PEt₃, 1 of the surface's own F has gone to a new site, and that state's energy includes this, on which the methods can differ much. With 2 PEt₃, 1 of the surface's own F has gone to a new site, and that state's energy includes this, on which the methods can differ much. PEt₃ is triethylphosphine. By a learned potential, the surface with 1 PEt₃ on its Zr atom is metastable by about 0.7 eV. Its own record lists a doubt.", "r²SCAN+rVV10": -1.21, "HSE06-D3(BJ)": -1.33, "rev-vdW-DF2": -1.24, "ωB97M-V": -1.22}]}, {"quantity": "the energy for the atom to leave with its ligands, in eV", "methods_and_checks": ["A model of a step in thermal atomic layer etching. Materials and reagents are varied systematically, so this pair needn't be a known or workable etch. Each value is the energy of its equation's right side less the left, so a large positive one is a very unfavourable step. What isn't in square brackets is a gas. Each gas is the one written molecule, though some would condense or form dimers, as those of Al and Ga do strongly. Plane-wave PAW DFT, with no zero-point terms. Learned potentials proposed the structures, r²SCAN+rVV10 converged them, and any other method is a single point on those. RPBE has no dispersion term, so can put a state that dispersion binds, as it does a large adsorbed molecule, far too high. This sort of step hasn't been checked against measurements on surfaces. With two or more ligands on the atom, one search alone can miss a far lower form. "], "members": [{"member": "1", "note": "[Zr with 1 PEt₃] → [vacancy] + ZrF₄(PEt₃). It starts from a rebuilt surface, 0.06 eV below the prepared one in r²SCAN+rVV10, in which the Zr atom has 6 F as neighbours. HSE06-D3(BJ), rev-vdW-DF2 and above all RPBE put the prepared surface below the rebuilt one, which shifts their values wherever only one side is rebuilt. With 1 PEt₃, 1 of the surface's own F has gone to a new site, and that state's energy includes this, on which the methods can differ much. By a learned potential, the surface with 1 PEt₃ on its Zr atom is metastable by about 0.7 eV.", "r²SCAN+rVV10": 2.69, "HSE06-D3(BJ)": 2.33, "rev-vdW-DF2": 1.8, "ωB97M-V": 2.65}, {"member": "2", "note": "[Zr with 2 PEt₃] → [vacancy] + ZrF₄(PEt₃)₂. It starts from a rebuilt surface, 0.06 eV below the prepared one in r²SCAN+rVV10, in which the Zr atom has 6 F as neighbours. HSE06-D3(BJ), rev-vdW-DF2 and above all RPBE put the prepared surface below the rebuilt one, which shifts their values wherever only one side is rebuilt. With 2 PEt₃, 1 of the surface's own F has gone to a new site, and that state's energy includes this, on which the methods can differ much. By a learned potential, the surface with 2 PEt₃ on its Zr atom is metastable by about 0.6 eV. Its own record lists a doubt.", "r²SCAN+rVV10": 3.03, "HSE06-D3(BJ)": 2.81, "rev-vdW-DF2": 2.3, "RPBE": -0.17, "ωB97M-V": 3.01}]}, {"quantity": "the energy of the whole removal from this site, in eV", "methods_and_checks": ["A model of a step in thermal atomic layer etching. Materials and reagents are varied systematically, so this pair needn't be a known or workable etch. Each value is the energy of its equation's right side less the left, so a large positive one is a very unfavourable step. What isn't in square brackets is a gas. Each gas is the one written molecule, though some would condense or form dimers, as those of Al and Ga do strongly. Plane-wave PAW DFT, with no zero-point terms. Learned potentials proposed the structures, r²SCAN+rVV10 converged them, and any other method is a single point on those. RPBE has no dispersion term, so can put a state that dispersion binds, as it does a large adsorbed molecule, far too high. This sort of step hasn't been checked against measurements on surfaces. With two or more ligands on the atom, one search alone can miss a far lower form. "], "members": [{"member": "1", "note": "[surface] + PEt₃ → [vacancy] + ZrF₄(PEt₃). It starts from a rebuilt surface, 0.06 eV below the prepared one in r²SCAN+rVV10, in which the Zr atom has 6 F as neighbours. HSE06-D3(BJ), rev-vdW-DF2 and above all RPBE put the prepared surface below the rebuilt one, which shifts their values wherever only one side is rebuilt.", "r²SCAN+rVV10": 1.11, "ωB97M-V": 1.18}, {"member": "2", "note": "[surface] + 2 PEt₃ → [vacancy] + ZrF₄(PEt₃)₂. It starts from a rebuilt surface, 0.06 eV below the prepared one in r²SCAN+rVV10, in which the Zr atom has 6 F as neighbours. HSE06-D3(BJ), rev-vdW-DF2 and above all RPBE put the prepared surface below the rebuilt one, which shifts their values wherever only one side is rebuilt. Its own record lists a doubt.", "r²SCAN+rVV10": 0.24, "HSE06-D3(BJ)": -0.3, "ωB97M-V": 0.32}]}, {"quantity": "the energy of the whole removal from the bulk crystal, in eV", "methods_and_checks": ["A model of a step in thermal atomic layer etching. Materials and reagents are varied systematically, so this pair needn't be a known or workable etch. Each value is the energy of its equation's right side less the left, so a large positive one is a very unfavourable step. What isn't in square brackets is a gas. Each gas is the one written molecule, though some would condense or form dimers, as those of Al and Ga do strongly. Plane-wave PAW DFT, with no zero-point terms. Learned potentials proposed the structures, r²SCAN+rVV10 converged them, and any other method is a single point on those. RPBE has no dispersion term, so can put a state that dispersion binds, as it does a large adsorbed molecule, far too high. This sort of step hasn't been checked against measurements on surfaces. With two or more ligands on the atom, one search alone can miss a far lower form. "], "members": [{"member": "1", "note": "[Zr's share of the crystal] + PEt₃ → ZrF₄(PEt₃).", "r²SCAN+rVV10": 1.6, "HSE06-D3(BJ)": 1.31, "rev-vdW-DF2": 1.04, "RPBE": -0.13, "ωB97M-V": 1.68}, {"member": "2", "note": "[Zr's share of the crystal] + 2 PEt₃ → ZrF₄(PEt₃)₂. Its own record lists a doubt.", "r²SCAN+rVV10": 0.73, "HSE06-D3(BJ)": 0.45, "rev-vdW-DF2": 0.3, "RPBE": -0.23, "ωB97M-V": 0.83}], "agreement": {"margin": 0.03, "all methods but RPBE": {"on_each_member's_sign": {"agree": 2, "disagree": 0}, "on_each_pair's_order": {"agree": 1, "disagree": 0}}, "all methods": {"on_each_member's_sign": {"agree": 0, "disagree": 2}, "on_each_pair's_order": {"agree": 1, "disagree": 0}}, "HSE06-D3(BJ) against r²SCAN+rVV10": {"on_each_member's_sign": {"agree": 2, "disagree": 0}, "on_each_pair's_order": {"agree": 1, "disagree": 0}, "mean_difference": -0.285, "mean_absolute_difference_as_percent_of_the_mean_size": 24.5, "mean_absolute_difference_in_changes_between_members_as_percent_of_their_mean_size": 1.1}, "rev-vdW-DF2 against r²SCAN+rVV10": {"on_each_member's_sign": {"agree": 2, "disagree": 0}, "on_each_pair's_order": {"agree": 1, "disagree": 0}, "mean_difference": -0.495, "mean_absolute_difference_as_percent_of_the_mean_size": 42.5, "mean_absolute_difference_in_changes_between_members_as_percent_of_their_mean_size": 14.9}, "ωB97M-V against r²SCAN+rVV10": {"on_each_member's_sign": {"agree": 2, "disagree": 0}, "on_each_pair's_order": {"agree": 1, "disagree": 0}, "mean_difference": 0.09, "mean_absolute_difference_as_percent_of_the_mean_size": 7.7, "mean_absolute_difference_in_changes_between_members_as_percent_of_their_mean_size": 2.3}, "RPBE against r²SCAN+rVV10": {"on_each_member's_sign": {"agree": 0, "disagree": 2}, "on_each_pair's_order": {"agree": 1, "disagree": 0}, "mean_difference": -1.34, "mean_absolute_difference_as_percent_of_the_mean_size": 115.5, "mean_absolute_difference_in_changes_between_members_as_percent_of_their_mean_size": 88.5}}}]}